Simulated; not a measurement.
{"property": "how strain changes a point defect's energies", "host": "silicon", "formula": "Si", "defect": "Au on a site of Si paired with an interstitial Na", "symbol": "Au_Si–Na_i", "method": "Plane-wave PAW DFT, in a supercell of 256 sites with one k-point away from Γ, Gaussian smearing of 0.01 eV and no symmetry, at 0 K and without vibrations, dispersion or spin–orbit coupling. Each charge starts from its own lowest site, structure and spin, which a search of many sites, rebonded shapes and random moves had found in r²SCAN and HSE06, without strain and with an older build. Other low shapes or spins were tried again here, and any that came lower was taken. HSE06 relaxed the atoms to 0.005 eV/Å without strain, and to 0.01 at each strain of the series. DD-r²SCAN and r²SCAN each moved the atoms again, without strain. Each method has its own lattice and elastic constants, and its cutoff's middle is 390 eV in HSE06, 450 eV in DD-r²SCAN and 450 eV in r²SCAN. DD-r²SCAN is a dielectric-dependent global hybrid on r²SCAN, whose 8.5% of exact exchange is the inverse of r²SCAN's optical permittivity. G₀W₀ gives only the slope of the host's gap, on r²SCAN's orbitals and lattice and among 6×6×6 k-points, and warned that its gap or screening isn't converged. Each relaxed cell was searched for lower electronic states, with an open shell's net spin held. A strained one starts from the unstrained structure and magnetic order, so another form may come lower under strain. Dipoles come from the stress less the perfect supercell's, averaged over the defect's own symmetry. Charged formation energies have Kumagai and Oba's correction, with r²SCAN's static permittivity and its slope in the strain. Their dipoles take the band edge's own slope, in place of the program's estimated offset.", "known_error": "Against measurements, and as a share of their mean size, HSE06 missed the volumes of 12 dopants in Si, Ge, GaAs and diamond by 20% on average, the pressure shifts of 16 levels in Si, Ge, GaAs and InP by 19%, and the traceless dipoles of 6 defects in Si and diamond by 26%, with every clear sign right. Most of those levels' shifts are largely the band's own. No other host was checked, and so no oxide or nitride.", "definitions": "Strain and stress are positive in tension. The conventional cell's a lies along x and its b in the plane of x and y, and tensors are listed as xx, yy, zz, yz, xz and xy. The elastic dipole is minus the formation energy's slope in the strain, with the atoms' chemical potentials fixed. The relaxation volume is that energy's slope in the pressure, where 1 Å³ is 6.24 meV/GPa. It's the crystal's change of volume at a fixed number of sites. An atom's listed neighbours are only its nearest, and may leave out bonds that are over about a tenth longer. A charged defect's values depend on where its electrons go, and have the Fermi level tied to the valence band's top unless they name the conduction band. Where a strain splits either edge, dipoles and slopes take its mean, while the series takes the highest valence state and the lowest conduction one. Under biaxial strain the crystal is a film on the named plane with a free face, and under uniaxial stress a bar along the named direction with free sides, both by linear elasticity. Slopes are for the printed orientation under each equivalent plane or direction. The series takes at each sign the one that lowers the energy most, as if the defect could turn. Each charge is oriented and turned by itself, so the difference of two charges' printed slopes needn't be a level's.", "notes": ["At the charge +1: Another spin lay close in the search, so the spin is uncertain.", "At the charge 0: Another spin lay close in the search, so the spin is uncertain.", "By the search it can also take the charge -2, at which it wasn't strained."], "host_crystal": {"space_group": "Fd-3m", "a_b_c_Å": {"HSE06": [5.439, 5.439, 5.439], "DD-r²SCAN": [5.438, 5.438, 5.438], "r²SCAN": [5.444, 5.444, 5.444]}, "volume_per_atom_Å3": {"HSE06": 20.11, "DD-r²SCAN": 20.1, "r²SCAN": 20.17}, "bulk_modulus_GPa": {"HSE06": 98, "DD-r²SCAN": 99, "r²SCAN": 97}, "elastic_constants_in_HSE06_GPa": {"C11": 169, "C12": 63, "C44": 81}, "band_gap_eV": {"HSE06": 1.14, "DD-r²SCAN": 1.13, "r²SCAN": 0.77}, "gap_under_pressure_meV_per_GPa": {"HSE06": -17.8, "DD-r²SCAN": -17.0, "r²SCAN": -17.7, "G₀W₀": -15.4}, "dipole_to_add_per_unit_charge_for_the_conduction_band_in_HSE06_eV": [-1.7, -1.7, -1.7, 0.0, 0.0, 0.0]}, "states": [{"charge": 1, "net_spin_μB": 1, "structure_in_HSE06": {"point_group_within_0.04_Å": "mm2", "in_words": "One Au has 4 Si at 2.42 to 2.48 Å and 1 Na at 2.67 Å, and lies on a site of Si, which in the perfect crystal has 4 neighbours at a mean 2.35 Å. One Na lies between the sites, with 4 Si at 2.52 to 2.57 Å, 1 Au at 2.67 Å and 5 Si at 2.77 to 2.84 Å. The largest moments, in μB, are 0.18 on Au, 0.15 on Si and 0.15 on Si.", "nearest_atoms_Å": ["Au 0.00 -1.33 0.00", "Na 0.00 1.33 0.00", "Si -1.45 -2.62 -1.45", "Si 1.45 -2.62 1.45", "Si -1.51 -0.09 1.51", "Si 1.51 -0.09 -1.51", "Si 1.43 2.84 1.43", "Si -1.43 2.84 -1.43", "Si 0.03 1.41 -2.77", "Si -0.03 1.41 2.77", "Si -2.77 1.41 0.03", "Si 2.77 1.41 -0.03", "Si 0.00 4.18 0.00"]}, "elastic_dipole_eV": {"HSE06": [13.7, 3.6, 13.7, 0.0, -3.0, 0.0], "DD-r²SCAN": [13.8, 3.6, 13.8, 0.0, -3.2, 0.0], "r²SCAN": [13.6, 3.8, 13.6, 0.0, -3.2, 0.0]}, "relaxation_volume_Å3": {"HSE06": 16.9, "DD-r²SCAN": 16.8, "r²SCAN": 17.1}, "relaxation_volume_with_the_Fermi_level_at_the_conduction_band_Å3": {"HSE06": 14.1, "DD-r²SCAN": 14.1, "r²SCAN": 14.3}, "slopes_of_the_formation_energy": {"meV_per_%_of_biaxial_strain": {"(0 0 1), (1 0 0)": {"HSE06": -72, "DD-r²SCAN": -73, "r²SCAN": -74}, "(0 1 0)": {"HSE06": -247, "DD-r²SCAN": -248, "r²SCAN": -244}}, "meV_per_%_of_strain_under_uniaxial_stress": {"[1 1 0], [1 -1 0], [0 1 1], [0 1 -1]": {"HSE06": -34, "DD-r²SCAN": -34, "r²SCAN": -35}, "[1 0 -1]": {"HSE06": -148, "DD-r²SCAN": -150, "r²SCAN": -148}, "[1 0 1]": {"HSE06": -83, "DD-r²SCAN": -83, "r²SCAN": -81}}}}, {"charge": 0, "net_spin_μB": 0, "structure_in_HSE06": {"point_group_within_0.04_Å": "mm2", "in_words": "One Au has 4 Si at 2.38 to 2.48 Å and 1 Na at 2.68 Å, and lies on a site of Si, which in the perfect crystal has 4 neighbours at a mean 2.35 Å. One Na lies between the sites, with 4 Si at 2.53 to 2.54 Å, 1 Au at 2.68 Å and 5 Si at 2.77 to 2.87 Å.", "nearest_atoms_Å": ["Au 0.00 -1.34 0.00", "Na 0.00 1.34 0.00", "Si -1.48 -2.47 -1.48", "Si 1.48 -2.47 1.48", "Si -1.50 -0.07 1.50", "Si 1.50 -0.07 -1.50", "Si 1.43 2.87 1.43", "Si -1.43 2.87 -1.43", "Si 0.03 1.44 -2.77", "Si -0.03 1.44 2.77", "Si -2.77 1.44 0.03", "Si 2.77 1.44 -0.03", "Si 0.00 4.21 0.00"]}, "elastic_dipole_eV": {"HSE06": [14.4, 0.4, 14.4, 0.0, 0.6, 0.0], "DD-r²SCAN": [14.6, 0.5, 14.6, 0.0, 0.5, 0.0], "r²SCAN": [14.4, 0.7, 14.4, 0.0, 0.5, 0.0]}, "relaxation_volume_Å3": {"HSE06": 16.0, "DD-r²SCAN": 16.0, "r²SCAN": 16.3}, "slopes_of_the_formation_energy": {"meV_per_%_of_biaxial_strain": {"(0 0 1), (1 0 0)": {"HSE06": -42, "DD-r²SCAN": -44, "r²SCAN": -46}, "(0 1 0)": {"HSE06": -285, "DD-r²SCAN": -288, "r²SCAN": -283}}, "meV_per_%_of_strain_under_uniaxial_stress": {"[1 1 0], [1 -1 0], [0 1 1], [0 1 -1]": {"HSE06": -19, "DD-r²SCAN": -20, "r²SCAN": -22}, "[1 0 -1]": {"HSE06": -127, "DD-r²SCAN": -129, "r²SCAN": -128}, "[1 0 1]": {"HSE06": -140, "DD-r²SCAN": -140, "r²SCAN": -137}}}}, {"charge": -1, "net_spin_μB": 1, "structure_in_HSE06": {"point_group_within_0.04_Å": "m", "in_words": "One Au has 4 Si at 2.33 to 2.50 Å and 1 Na at 2.57 Å, and lies 0.23 Å from a site of Si, which in the perfect crystal has 4 neighbours at a mean 2.35 Å. One Na lies between the sites, with 3 Si at 2.52 Å, 1 Au at 2.57 Å and 6 Si at 2.74 to 2.78 Å. The largest moments, in μB, are 0.22 on Si and 0.20 on Au.", "nearest_atoms_Å": ["Au -0.75 -0.72 0.75", "Na 0.75 0.72 -0.75", "Si -2.03 -2.20 2.03", "Si 0.83 0.68 2.00", "Si -2.00 0.68 -0.83", "Si 0.74 -2.06 -0.74", "Si 2.19 -0.77 -2.19", "Si 2.23 2.15 0.71", "Si -0.71 2.15 -2.23", "Si 0.76 3.45 -0.76", "Si 0.76 0.69 -3.53", "Si 3.53 0.69 -0.76"]}, "elastic_dipole_eV": {"HSE06": [10.5, 10.7, 10.5, -3.1, 2.3, 3.1], "DD-r²SCAN": [10.5, 10.8, 10.5, -3.0, 2.3, 3.0], "r²SCAN": [10.4, 10.6, 10.4, -3.0, 2.2, 3.0]}, "relaxation_volume_Å3": {"HSE06": 17.3, "DD-r²SCAN": 17.1, "r²SCAN": 17.3}, "relaxation_volume_with_the_Fermi_level_at_the_conduction_band_Å3": {"HSE06": 20.1, "DD-r²SCAN": 19.9, "r²SCAN": 20.1}, "slopes_of_the_formation_energy": {"meV_per_%_of_biaxial_strain": {"(0 0 1), (1 0 0)": {"HSE06": -134, "DD-r²SCAN": -136, "r²SCAN": -133}, "(0 1 0)": {"HSE06": -130, "DD-r²SCAN": -130, "r²SCAN": -130}}, "meV_per_%_of_strain_under_uniaxial_stress": {"[1 1 0], [0 1 -1]": {"HSE06": -96, "DD-r²SCAN": -96, "r²SCAN": -94}, "[1 -1 0], [0 1 1]": {"HSE06": -30, "DD-r²SCAN": -31, "r²SCAN": -31}, "[1 0 -1]": {"HSE06": -36, "DD-r²SCAN": -36, "r²SCAN": -37}, "[1 0 1]": {"HSE06": -85, "DD-r²SCAN": -86, "r²SCAN": -85}}}}], "levels": [{"transition": "(+1/0)", "above_the_valence_band_eV": {"HSE06": 0.29, "DD-r²SCAN": 0.3, "r²SCAN": 0.16}, "growth_of_its_distance_from_the_valence_band_meV_per_GPa": {"HSE06": -6, "DD-r²SCAN": -5, "r²SCAN": -5}, "growth_of_its_distance_from_the_conduction_band_meV_per_GPa": {"HSE06": -12, "DD-r²SCAN": -12, "r²SCAN": -13}}, {"transition": "(0/-1)", "above_the_valence_band_eV": {"HSE06": 0.79, "DD-r²SCAN": 0.75, "r²SCAN": 0.59}, "growth_of_its_distance_from_the_valence_band_meV_per_GPa": {"HSE06": 8, "DD-r²SCAN": 7, "r²SCAN": 6}, "growth_of_its_distance_from_the_conduction_band_meV_per_GPa": {"HSE06": -26, "DD-r²SCAN": -24, "r²SCAN": -24}}], "agreement_of_the_methods": "Each of the defect's volumes and slopes has 3 methods. Of the 25 that aren't close to zero, they agree on every sign, and their range is a median 2% of the largest size. They agree on the order of the charges' volumes.", "series_in_HSE06": {"hydrostatic_pressure": {"volume_change_%": [-1.5, 0.0, 1.5], "pressure_GPa": [1.52, 0.0, -1.42], "band_gap_eV": [1.109, 1.136, 1.162], "charge_+1": {"change_in_formation_energy_meV": [158, 0, -154], "the_same_at_the_conduction_band_meV": [130, 0, -128], "mean_distance_from_Au_to_its_4_nearest_Si_Å": [2.44, 2.45, 2.461], "mean_distance_from_Na_to_its_8_nearest_Si_Å": [2.647, 2.66, 2.673]}, "charge_0": {"change_in_formation_energy_meV": [148, 0, -145], "mean_distance_from_Au_to_its_4_nearest_Si_Å": [2.416, 2.426, 2.436], "mean_distance_from_Na_to_its_8_nearest_Si_Å": [2.642, 2.655, 2.668]}, "charge_-1": {"change_in_formation_energy_meV": [160, 0, -157], "mean_distance_from_Au_to_its_4_nearest_Si_Å": [2.424, 2.434, 2.444], "mean_distance_from_Na_to_its_9_nearest_Si_Å": [2.667, 2.681, 2.695]}, "(+1/0)_above_the_valence_band_eV": [0.278, 0.288, 0.296], "(0/-1)_above_the_valence_band_eV": [0.806, 0.794, 0.782]}, "biaxial_strain_on_(0 0 1)_unless_another_is_named": {"strain_%": [-2.0, -1.0, 0.0, 1.0, 2.0], "stress_GPa": [-3.92, -1.9, 0.0, 1.8, 3.49], "volume_change_per_unit_strain": 1.26, "band_gap_eV": [0.89, 1.015, 1.136, 0.965, 0.799], "rise_of_the_valence_top_beyond_its_mean_slope_meV": [97, 46, 0, 86, 169], "what_spin–orbit_coupling_would_add_to_that_rise_meV": [0, 0, 0, -14, -16], "charge_+1": {"plane": ["(0 0 1)", "(0 0 1)", null, "(0 1 0)", "(0 1 0)"], "change_in_formation_energy_meV": [118, 72, 0, -160, -318], "the_same_at_the_conduction_band_meV": [-128, -49, 0, -331, -656], "mean_distance_from_Au_to_its_4_nearest_Si_Å": [2.434, 2.442, 2.45, 2.459, 2.469], "mean_distance_from_Na_to_its_8_nearest_Si_Å": [2.641, 2.65, 2.66, 2.676, 2.693]}, "charge_0": {"plane": ["(0 0 1)", "(0 0 1)", null, "(0 1 0)", "(0 1 0)"], "change_in_formation_energy_meV": [70, 38, 0, -281, -552], "mean_distance_from_Au_to_its_4_nearest_Si_Å": [2.41, 2.418, 2.426, 2.435, 2.443], "mean_distance_from_Na_to_its_8_nearest_Si_Å": [2.638, 2.647, 2.655, 2.671, 2.688]}, "charge_-1": {"plane": ["(0 1 0)", "(0 1 0)", null, "(0 0 1)", "(0 0 1)"], "change_in_formation_energy_meV": [111, 67, 0, -263, -539], "mean_distance_from_Au_to_its_4_nearest_Si_Å": [2.419, 2.426, 2.434, 2.44, 2.448], "mean_distance_from_Na_to_its_9_nearest_Si_Å": [2.663, 2.672, 2.681, 2.694, 2.706]}, "(+1/0)_above_the_valence_band_eV": [0.24, 0.254, 0.288, 0.167, 0.055], "(0/-1)_above_the_valence_band_eV": [0.835, 0.823, 0.794, 0.812, 0.807], "notes": ["At +2%, (0/-1) lies in the conduction band, so the charge -1 isn't stable in the gap there, though the supercell holds it."]}, "uniaxial_stress_along_[1 1 0]_unless_another_is_named": {"strain_%": [-1.0, 0.0, 1.0], "stress_GPa": [-1.76, 0.0, 1.7], "volume_change_per_unit_strain": 0.59, "band_gap_eV": [1.027, 1.136, 1.048], "rise_of_the_valence_top_beyond_its_mean_slope_meV": [74, 0, 40], "what_spin–orbit_coupling_would_add_to_that_rise_meV": [-13, 0, -5], "charge_+1": {"direction": ["[1 1 0]", null, "[1 0 -1]"], "change_in_formation_energy_meV": [68, 0, -106], "the_same_at_the_conduction_band_meV": [-41, 0, -194], "mean_distance_from_Au_to_its_4_nearest_Si_Å": [2.447, 2.45, 2.455], "mean_distance_from_Na_to_its_8_nearest_Si_Å": [2.654, 2.66, 2.668]}, "charge_0": {"direction": ["[1 1 0]", null, "[1 0 1]"], "change_in_formation_energy_meV": [4, 0, -138], "mean_distance_from_Au_to_its_4_nearest_Si_Å": [2.422, 2.426, 2.429], "mean_distance_from_Na_to_its_8_nearest_Si_Å": [2.651, 2.655, 2.663]}, "charge_-1": {"direction": ["[1 -1 0]", null, "[1 1 0]"], "change_in_formation_energy_meV": [-70, 0, -135], "mean_distance_from_Au_to_its_4_nearest_Si_Å": [2.429, 2.434, 2.439], "mean_distance_from_Na_to_its_9_nearest_Si_Å": [2.674, 2.681, 2.686]}, "(+1/0)_above_the_valence_band_eV": [0.224, 0.288, 0.255], "(0/-1)_above_the_valence_band_eV": [0.719, 0.794, 0.797]}}, "run_times": ["r²SCAN relaxation and search for lower states of the perfect supercell, in the DFT code (256 atoms): 158 s on 16 vCPUs (AMD EPYC).", "r²SCAN relaxation, in the DFT code, 4 runs (257 atoms): 158 to 436 s each on 8 vCPUs (AMD EPYC 9755).", "HSE06 relaxation and search for lower states of the perfect supercell, in the DFT code (256 atoms): 30 s on one H200.", "HSE06 relaxation, in the DFT code, 4 runs (257 atoms): 16 to 35 s each on one H100.", "HSE06 relaxation and search for lower states, in the DFT code, 5 runs (257 atoms): 47 to 81 s each on one H100.", "HSE06 relaxations and searches for lower states under strain of the perfect supercell, in the DFT code, 3 runs (256 atoms): 59 to 105 s each on one H100.", "HSE06 relaxations and searches for lower states under strain of the perfect supercell, in the DFT code, 4 runs (256 atoms): 56 to 65 s each on one H200.", "HSE06 relaxations and searches for lower states under strain, in the DFT code, 3 runs (257 atoms): 305 to 333 s each on one H100.", "DD-r²SCAN relaxation and search for lower states of the perfect supercell, in the DFT code (256 atoms): 47 s on one H200.", "DD-r²SCAN relaxation and search for lower states, in the DFT code, 3 runs (257 atoms): 66 to 78 s each on one H100.", "r²SCAN relaxation and search for lower states, in the DFT code, 3 runs (257 atoms): 496 to 926 s each on 16 vCPUs (AMD EPYC 9755, Intel Xeon Platinum 8488C)."]}